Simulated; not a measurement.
{"series": "Ordered monolayers: R = 1H,1H,2H,2H-perfluorodecyl; bare tetragonal SrTiO₃(001), TiO₂-ended; 1.65 molecules per nm²", "what_changes": "the head", "about": "These values are gathered from the members' own records, and the series may have further members that aren't given here. A pair of members is compared in the methods that have both. The methods disagree on it if two put it in opposite orders, each by more than any stated margin, and it's otherwise too close to tell if one is within that margin. Signs are counted likewise. A percentage is null where the mean size is within the margin. Agreement between methods doesn't show that they're right.", "quantities": [{"quantity": "the energy of the equation, per molecule, in eV", "methods_and_checks": ["Plane-wave PAW DFT in VASP 6.6.1, at 0 K with no vibrations. rev-vdW-DF2 relaxed the structures, and r²SCAN+rVV10, optB88-vdW and BEEF-vdW are single points on those. These calculations missed our marks against measured monolayers, as their changes of work function are off by 69 to 87%, mostly too negative, and their energies are unchecked. A second, harder search of 55 random layers found a packing over 0.1 eV lower for 3 of them, by up to 0.3 eV (16%). It moved their changes of work function, which depend strongly on the packing, by about 0.14 eV (12%) on average, and by up to 1.6 eV."], "members": [{"member": "R–COOH → RCOO* + H*", "rev-vdW-DF2": -2.96, "r²SCAN+rVV10": -3.49, "optB88-vdW": -3.6, "BEEF-vdW": -2.66}, {"member": "R–NH₂ → RNH₂*", "rev-vdW-DF2": -2.04, "r²SCAN+rVV10": -2.41, "optB88-vdW": -2.61, "BEEF-vdW": -1.75}, {"member": "R–OH → RO* + H*", "rev-vdW-DF2": -2.41, "r²SCAN+rVV10": -2.81, "optB88-vdW": -2.95, "BEEF-vdW": -2.27}, {"member": "R–PO(OH)₂ → RPO₃H* + H*", "rev-vdW-DF2": -3.73, "r²SCAN+rVV10": -4.27, "optB88-vdW": -4.32, "BEEF-vdW": -3.42}, {"member": "R–SH → RS* + H*", "rev-vdW-DF2": -2.1, "r²SCAN+rVV10": -2.51, "optB88-vdW": -2.65, "BEEF-vdW": -1.87}], "agreement": {"margin": 0.1, "all methods": {"on_each_member's_sign": {"agree": 5, "disagree": 0}, "on_each_pair's_order": {"agree": 9, "disagree": 0, "too_close_to_tell": 1}}, "r²SCAN+rVV10 against rev-vdW-DF2": {"on_each_member's_sign": {"agree": 5, "disagree": 0}, "on_each_pair's_order": {"agree": 9, "disagree": 0, "too_close_to_tell": 1}, "mean_difference": -0.45, "mean_absolute_difference_as_percent_of_the_mean_size": 17.0, "mean_absolute_difference_in_changes_between_members_as_percent_of_their_mean_size": 11.1}, "optB88-vdW against rev-vdW-DF2": {"on_each_member's_sign": {"agree": 5, "disagree": 0}, "on_each_pair's_order": {"agree": 9, "disagree": 0, "too_close_to_tell": 1}, "mean_difference": -0.578, "mean_absolute_difference_as_percent_of_the_mean_size": 21.8, "mean_absolute_difference_in_changes_between_members_as_percent_of_their_mean_size": 5.7}, "BEEF-vdW against rev-vdW-DF2": {"on_each_member's_sign": {"agree": 5, "disagree": 0}, "on_each_pair's_order": {"agree": 9, "disagree": 0, "too_close_to_tell": 1}, "mean_difference": 0.254, "mean_absolute_difference_as_percent_of_the_mean_size": 9.6, "mean_absolute_difference_in_changes_between_members_as_percent_of_their_mean_size": 9.7}}}, {"quantity": "the change of work function, in eV", "methods_and_checks": ["Plane-wave PAW DFT in VASP 6.6.1, at 0 K with no vibrations. rev-vdW-DF2 relaxed the structures, and r²SCAN+rVV10, optB88-vdW and BEEF-vdW are single points on those. These calculations missed our marks against measured monolayers, as their changes of work function are off by 69 to 87%, mostly too negative, and their energies are unchecked. A second, harder search of 55 random layers found a packing over 0.1 eV lower for 3 of them, by up to 0.3 eV (16%). It moved their changes of work function, which depend strongly on the packing, by about 0.14 eV (12%) on average, and by up to 1.6 eV."], "members": [{"member": "R–COOH → RCOO* + H*", "rev-vdW-DF2": -0.67, "r²SCAN+rVV10": -0.63, "optB88-vdW": -0.67, "BEEF-vdW": -0.64}, {"member": "R–NH₂ → RNH₂*", "rev-vdW-DF2": -1.05, "r²SCAN+rVV10": -1.04, "optB88-vdW": -1.06, "BEEF-vdW": -1.05}, {"member": "R–OH → RO* + H*", "rev-vdW-DF2": -0.03, "r²SCAN+rVV10": 0.05, "optB88-vdW": -0.03, "BEEF-vdW": 0.0}, {"member": "R–PO(OH)₂ → RPO₃H* + H*", "rev-vdW-DF2": -0.6, "r²SCAN+rVV10": -0.56, "optB88-vdW": -0.6, "BEEF-vdW": -0.56}, {"member": "R–SH → RS* + H*", "rev-vdW-DF2": 0.22, "r²SCAN+rVV10": 0.31, "optB88-vdW": 0.22, "BEEF-vdW": 0.25}], "agreement": {"margin": 0.3, "all methods": {"on_each_member's_sign": {"agree": 3, "disagree": 0, "too_close_to_tell": 2}, "on_each_pair's_order": {"agree": 8, "disagree": 0, "too_close_to_tell": 2}}, "r²SCAN+rVV10 against rev-vdW-DF2": {"on_each_member's_sign": {"agree": 3, "disagree": 0, "too_close_to_tell": 2}, "on_each_pair's_order": {"agree": 8, "disagree": 0, "too_close_to_tell": 2}, "mean_difference": 0.052, "mean_absolute_difference_as_percent_of_the_mean_size": 10.1, "mean_absolute_difference_in_changes_between_members_as_percent_of_their_mean_size": 6.3}, "optB88-vdW against rev-vdW-DF2": {"on_each_member's_sign": {"agree": 3, "disagree": 0, "too_close_to_tell": 2}, "on_each_pair's_order": {"agree": 8, "disagree": 0, "too_close_to_tell": 2}, "mean_difference": -0.002, "mean_absolute_difference_as_percent_of_the_mean_size": 0.4, "mean_absolute_difference_in_changes_between_members_as_percent_of_their_mean_size": 0.6}, "BEEF-vdW against rev-vdW-DF2": {"on_each_member's_sign": {"agree": 3, "disagree": 0, "too_close_to_tell": 2}, "on_each_pair's_order": {"agree": 8, "disagree": 0, "too_close_to_tell": 2}, "mean_difference": 0.026, "mean_absolute_difference_as_percent_of_the_mean_size": 5.1, "mean_absolute_difference_in_changes_between_members_as_percent_of_their_mean_size": 2.5}}}]}